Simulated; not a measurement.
{"film": "amorphous In–Ga–Zn oxide (In:Ga:Zn = 2:1:1)", "defect": "one added F", "series": "Added F atoms in amorphous In–Ga–Zn oxide (In:Ga:Zn = 2:1:1), from site to site", "method": "Plane-wave PAW DFT in our DFT code, at the one k-point (¼, ¼, ¼) and at the film's own fixed lattice. r²SCAN found the structures, with the middle of a smooth cutoff at 330 eV in the searches and then at 540 eV. HSE06, DD-PBE0 and HISS are single points at those structures, at 510 eV. DD-PBE0 has 1/ε∞ = 0.267 of exact exchange, by the film's calculated ε∞, and HISS is a double range-separated hybrid. An even number of electrons was relaxed without spin, and then tested for a lower magnetic state in r²SCAN, but not in the hybrids. \"HSE06, relaxed\" is no single point, but has each structure converged again in HSE06. At each charge DFT relaxed starting structures about the site. Where a first round of those gave a form of the wanted sort, with an even number of electrons, a learned potential proposed more. The lowest form of that sort was taken, which needn't be the lowest in the cell. Where hops were searched, it then settled, step by step, into any lower minimum that it reaches with its charge kept, either over less than 0.2 eV or, if that minimum is no hop away, by a way no higher than its lowest hop. The film wasn't annealed about it. Only the ion F⁻ was searched, between the film's atoms or in the place of an O that it pushes out. The first starts lay within about 3.5 Å of the chosen O, and were followed wherever they relaxed to. A hop moves the defect by over 1.5 Å, or changes which anions are bonded to each other. It keeps its charge all the way, and in r²SCAN has a barrier back of at least 0.15 eV. Ways on which the charge leaves for a band weren't aimed at, and don't count. A move of under 2.5 Å counts only if the ion both loses a metal and gains one. Changing places with an O was hardly searched. A hop may only cross the void that it's in, and leaving that can take several times as much, so the lowest doesn't show how mobile it is. A hop's barrier is r²SCAN's highest saddle over the start, with no zero-point energy or correction for images. Where it has several, those within 0.1 eV of that one were tested too, and some lower ones, as where its prefactor is large. Its rate adds the waiting time over any of them that lengthens the wait by a quarter or more in some method. An untested one may still be the slowest. A rate is along that one way, and counts no time in any minimum but the start. A hop's end may fall further. A single hop may be undone, so these aren't the activation energies of diffusion. Climbing-image nudged elastic bands (NEBs) ran towards the likeliest neighbouring minima. A saddle was sought at each hump, and any that converged was relaxed down both sides, until saddles, or NEBs with no hump, joined the two ends, or a few rounds had run. The lowest hops found are given, with each sort of end in turn. Rates are from harmonic transition-state theory with quantum modes and no thermal expansion, times Skodje and Truhlar's tunnelling factor for a parabolic barrier. A prefactor is one saddle's rate divided by exp(−barrier/kT), so it includes the zero-point energy, which the barrier leaves out. Every method's rate has r²SCAN's prefactor, in which any other mode within 15 cm⁻¹ of zero counts as 15. The modes are the whole cell's, at the lower cutoff. Structures and charges are r²SCAN's. A way that was still unjoined after a few rounds of NEBs was dropped, unless those put it under every joined hop, in which case more were run. In, Ga and Zn count as bonded to O, F or N within 2.65, 2.35 and 2.5 Å, and to Cl within 0.35 more. Two anions are bonded within 2.1 Å, or 2.3 with Cl. A metal's count of O leaves out an added O₂. Its bond to O is broken or made if it passes that length by 0.15 Å on both sides.", "film's_making": "The film is modelled by 8 cubic, periodic and stoichiometric cells of 171 atoms, with no surface and no hydrogen of their own. A learned potential cooled each from a melt, at 10 K/ps from 1,900 to 700 K, at no pressure. r²SCAN relaxed the cells to zero pressure, though a cube keeps a shear stress of about 1 GPa, and aged them: it put a vacancy (neutral, and +2) or a proton at each O, or a hydride beside each metal atom, relaxed, undid that and relaxed again, and kept any form that was over 0.04 eV lower with no O–O or metal–metal bond. A wider search can still find lower ones. A sputtered or ALD film isn't made so, and its structure may differ.", "known_errors": "At 14 sites of seven such defects in two compositions, r²SCAN's search was repeated with about twice the starts and paths. Two, of F and Cl in an O's place, found lower starts and hadn't ended. Of the others' 14 lowest barriers, eight stayed within 0.05 eV, and six fell, by 3 to 23%, so a lower hop is often missed. Converged again in cells four times as large, in r²SCAN at the lower cutoff, 13 barriers moved by 0.06 eV (root mean square; 4% of their mean), and one of them by about 20%. Another, which moves 26 atoms, didn't converge there. At the same structures, 94 r²SCAN barriers, none of them O₂'s, differed in VASP by 0.05 eV (root mean square; 4% of their mean), and the oxide ion's by 9%. Against the RPA at the same structures, 131 barriers of F, Cl, N₂ and the oxide ion differed by 8% in r²SCAN, 4% in HSE06, 5% in DD-PBE0 and 14% in HISS (root mean squares, over their mean of 1.3 eV). These defects' prefactors weren't tested, and nor was the harmonic approximation.", "lab_check": "We know of no measured barrier or rate that is surely this defect's, so these values are unchecked.", "cell": {"atoms": "In36 Ga18 Zn18 O99", "side_Å": 13.0, "film's_density_g/cm³": 6.1}, "site": "cell 3, site 115, an O that was chosen at random, apart from its cell's others", "charges": [{"charge": "−1", "start": {"it_is": "a fluoride ion", "its_anions": [{"atom": "F", "its_metals_(and_how_many_O_each_has)": "Ga at 2.10 Å (4 O), In at 2.22 Å (6 O), Zn at 2.26 Å (4 O)", "Bader_charge_e": -0.82}]}, "search": "21 relaxations at neighbouring places, 26 NEBs and 23 saddles, some of which may be the same", "hops": [{"hop": "F moves to another place", "its_move_Å": 2.42, "its_metals": {"kept": "In", "lost": "GaZn", "gained": "In2"}, "saddles_on_the_way": 2, "film's_change": {"furthest_move": "F by 2.42 Å", "move_over_0.5_Å": "1 F, 3 O and 1 In", "bonds_broken": "5 In–O", "bonds_made": "3 In–O, 1 Ga–O and 3 Zn–O"}, "saddle": {"its_unstable_mode_moves_most": "F", "its_anions": [{"atom": "F", "its_metals_(and_how_many_O_each_has)": "In at 2.17 Å (5 O), In at 2.19 Å (6 O), In at 2.27 Å (4 O)", "Bader_charge_e": -0.8}], "atoms_within_3.5_Å_of_the_moving_F_xyz": "F 0.00 0.00 0.00; In 0.62 -0.16 2.08; In -0.97 -1.86 -0.64; In 1.80 1.12 -0.81; O 1.14 1.82 1.13; O 0.03 -0.85 -2.30; O -1.17 -1.65 1.63; Zn -0.81 2.22 1.16; O 0.59 2.22 -1.96; O 1.71 -1.84 1.71; O -1.03 1.01 2.78; O -3.02 -0.85 -0.76; O -2.43 2.14 0.12; O 0.64 -3.24 -0.55; Ga -3.12 1.00 -1.17", "imaginary_wavenumber_cm⁻¹": 86}, "end": {"it_is": "a fluoride ion", "its_anions": [{"atom": "F", "its_metals_(and_how_many_O_each_has)": "In at 2.14 Å (4 O), In at 2.23 Å (5 O), In at 2.45 Å (6 O)", "Bader_charge_e": -0.81}]}, "end_over_the_start_eV": {"r²SCAN": 1.1, "HSE06": 1.1, "DD-PBE0": 1.1, "HISS": 1.12, "HSE06, relaxed": 1.07}, "barrier_eV": {"r²SCAN": 1.31, "HSE06": 1.35, "DD-PBE0": 1.35, "HISS": 1.43, "HSE06, relaxed": 1.37}, "barrier's_range_across_methods": {"eV": 0.12, "percent_of_their_mean": 9}, "zero-point_change_eV": -0.03, "rates": {"100 °C": {"prefactor_THz": 170.0, "log10_of_the_rate_per_second": {"r²SCAN": -3.5, "HSE06": -4.0, "DD-PBE0": -4.0, "HISS": -5.1, "HSE06, relaxed": -4.2}, "range_in_decades": 1.6}, "250 °C": {"prefactor_THz": 170.0, "log10_of_the_rate_per_second": {"r²SCAN": 1.6, "HSE06": 1.2, "DD-PBE0": 1.2, "HISS": 0.5, "HSE06, relaxed": 1.1}, "range_in_decades": 1.1}, "400 °C": {"prefactor_THz": 170.0, "log10_of_the_rate_per_second": {"r²SCAN": 4.4, "HSE06": 4.1, "DD-PBE0": 4.1, "HISS": 3.5, "HSE06, relaxed": 4.0}, "range_in_decades": 0.9}}}, {"hop": "F moves to another place", "its_move_Å": 3.85, "its_metals": {"kept": "Zn", "lost": "InGa", "gained": "In3"}, "saddles_on_the_way": 1, "film's_change": {"furthest_move": "F by 3.85 Å", "move_over_0.5_Å": "1 F and 3 O", "bonds_broken": "1 In–O and 1 Ga–O", "bonds_made": "1 Zn–O"}, "saddle": {"its_unstable_mode_moves_most": "F", "its_anions": [{"atom": "F", "its_metals_(and_how_many_O_each_has)": "Zn at 2.03 Å (4 O), In at 2.11 Å (4 O), In at 2.27 Å (5 O)", "Bader_charge_e": -0.8}], "atoms_within_3.5_Å_of_the_moving_F_xyz": "F 0.00 0.00 0.00; Zn -0.32 -0.71 1.87; In 1.25 1.12 -1.28; In -2.01 1.05 -0.13; O -2.09 -0.83 0.92; O -0.79 1.50 -1.74; O 1.63 -1.31 1.55; O 0.23 1.03 2.46; O 1.82 -0.78 -1.83; O 2.66 1.57 0.22; O -1.80 -1.41 -2.10; In 2.34 -2.14 -0.32; Ga -2.57 -1.95 -0.53; In 2.31 0.69 2.30; In 0.20 -1.87 -2.83", "imaginary_wavenumber_cm⁻¹": 74}, "end": {"it_is": "a fluoride ion", "its_anions": [{"atom": "F", "its_metals_(and_how_many_O_each_has)": "In at 2.15 Å (4 O), In at 2.18 Å (5 O), Zn at 2.35 Å (4 O), In at 2.43 Å (6 O)", "Bader_charge_e": -0.8}]}, "end_over_the_start_eV": {"r²SCAN": 0.78, "HSE06": 0.81, "DD-PBE0": 0.81, "HISS": 0.86, "HSE06, relaxed": 0.81}, "barrier_eV": {"r²SCAN": 1.43, "HSE06": 1.42, "DD-PBE0": 1.42, "HISS": 1.41, "HSE06, relaxed": 1.44}, "barrier's_range_across_methods": {"eV": 0.03, "percent_of_their_mean": 2}, "zero-point_change_eV": 0.02, "rates": {"100 °C": {"prefactor_THz": 1.2, "log10_of_the_rate_per_second": {"r²SCAN": -7.2, "HSE06": -7.1, "DD-PBE0": -7.0, "HISS": -7.0, "HSE06, relaxed": -7.4}, "range_in_decades": 0.4}, "250 °C": {"prefactor_THz": 1.3, "log10_of_the_rate_per_second": {"r²SCAN": -1.7, "HSE06": -1.6, "DD-PBE0": -1.5, "HISS": -1.5, "HSE06, relaxed": -1.7}, "range_in_decades": 0.3}, "400 °C": {"prefactor_THz": 1.3, "log10_of_the_rate_per_second": {"r²SCAN": 1.4, "HSE06": 1.5, "DD-PBE0": 1.5, "HISS": 1.6, "HSE06, relaxed": 1.4}, "range_in_decades": 0.2}}}], "barriers_of_the_other_hops_that_were_found,_in_r²SCAN_at_the_lower_cutoff_eV": [2.23, 2.43, 2.56]}], "note_on_the_runs": "A run of rough relaxations has up to four, with the time of all and the steps of the longest.", "run_times": ["rough r²SCAN relaxations of a search, in our DFT code, 6 runs (172 atoms): 322 to 1,242 s each on 4 vCPUs (AMD EPYC, Intel Xeon).", "rough r²SCAN bands, with their saddles and descents, in our DFT code, 26 runs (172 atoms): 214 to 4,168 s each on 4 vCPUs (AMD EPYC, AMD EPYC 9755, Intel Xeon).", "r²SCAN saddle search and single point, in our DFT code, 2 runs (172 atoms): 294 to 349 s each on 8 vCPUs (AMD EPYC 9755).", "single points in HSE06, DD-PBE0, HISS, with the search for lower states, in our DFT code, 4 runs (172 atoms): 40 to 78 s each on one H100.", "HSE06 saddle search and single point, in our DFT code, 2 runs (172 atoms): 39 to 48 s each on one H100.", "r²SCAN relaxation and single point, in our DFT code, 2 runs (172 atoms): 251 to 276 s each on 8 vCPUs (AMD EPYC 9755).", "HSE06 relaxation and single point, in our DFT code, 2 runs (172 atoms): 23 to 24 s each on one H100.", "the whole cell's rough r²SCAN force constants, by finite differences, in our DFT code, 3 runs (172 atoms): 208 to 212 s each on one H100."]}